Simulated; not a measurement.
{"material": "Fm-3m TiC(100) on I-42d AgGaS₂(110)", "family": "metals on semiconductors and insulators", "design": {"substrate": "AgGaS2", "film": "TiC", "fit": 1}, "method": "One abrupt interface between two stoichiometric slabs in vacuum, at 0 K, with the film strained to the substrate. Indices are on the axes of each space group's standard setting. Each crystal was relaxed beforehand in r²SCAN+rVV10 in VASP. The learned potential PET-MAD ranked its faces and endings, and with D3 chose the arrangement, and but for magnetic metals and some other magnets set the film's thinning and inner displacements and each slab's far face, which DFT holds as they are. r²SCAN+rVV10 in our DFT code (PAW, 480 eV, dipole correction) relaxed up to 6 Å on each side of the interface, and the same atoms of each slab alone, for up to three pairs of endings. The values are those of the pair with the highest work of separation less the cost of its two cuts, which is the potential's less what the bare slabs gain in DFT. Band edges are those of the unstrained bulk crystals in HSE06, plus any spin–orbit shift from r²SCAN in VASP, lined up by the atoms' potentials in each slab's middle, and followed to the interface along any field there.", "check_against_measurements": {"summary": "The barriers were compared with published measurements on 249 pairs, whatever face was measured and with a pair's two barriers related by its measured gap, and were 0.45 eV off for electrons and 0.53 for holes (root mean square), with the largest misses on wide gaps. Their differences between two substrates under one metal beat predicting none, though for electrons only narrowly without the gaps of over 5 eV, but those between two metals on one substrate didn't: they were 0.44 eV off against 0.38, though 70% of those measured at 0.2 eV or more had the right sign. The works were compared with those of 62 pairs, mostly from liquid drops on ceramics or glass and then raised by 28% (the median by which the solid metals' calculated surface energies exceed their liquids' measured surface tensions), and were 0.76 J/m² too high on average, most of all on nitrides, SiC and diamond, and their differences were worse than predicting none (1.04 against 0.54 J/m²). The dipole is unchecked. Where two metals' barriers were calculated to differ by 0.65 eV or more, the measured difference was typically a third of that, so a ranking of metals is the calculation's, and may not hold in real contacts. The 25 electron barriers that were calculated at 0.6 eV or less, with 1.5 eV or more for holes, were 0.5 eV too low on average. About a fifth of the library was added after this comparison: most of its magnets, ordered alloys and semimetals, every crystal of over 24 atoms, and those with Pr, Nd or a noble gas. Eleven electron barriers with those metals, seven of them Cr's, were then 0.77 eV off, or 0.43 without Cr on BN, which was 2.2 eV too low. Three more were stopped unfinished.", "properties": {"electron barrier": {"bar": "missed, with an error in a change of substrate of 0.63 eV, against a bar of 0.40 and 1.31 for predicting no change", "least_change_taken_as_resolved": "0.65 eV"}, "hole barrier": {"bar": "missed, with an error in a change of substrate of 0.80 eV, against a bar of 0.40 and 1.71 for predicting no change", "least_change_taken_as_resolved": "0.8 eV"}}, "failed": {"a barrier's change between two metals on one substrate": "an error of 0.44 eV, against a bar of 0.40 and 0.38 for predicting no change", "work of separation": "an error in a change of 1.04 J/m², against a bar of 0.45 and 0.54 for predicting no change"}}, "warnings": ["Nothing tests how far the two crystals would react in time, or whether this interface could be grown. Other faces, endings or oxygen contents can give very different values."], "caution": "Some of these results are doubtful; see the notes after them.", "substrate": {"formula": "AgGaS2", "space_group": "I-42d", "lattice_lengths_A": [5.735, 5.735, 10.313], "face": "(110)", "cells_in_the_ending": 1, "outer_planes_before_relaxing": "AgGaS, S at 0.3 Å, AgGaS at 2.1 Å, S at 2.3 Å", "on_the_relaxed_bare_face": "each element's outermost atom lies at a depth of 0.0 Å for S, 1.0 Å for Ag and 1.0 Å for Ga", "hse06_gap_eV": 2.27, "r2scan_rvv10_gap_without_spin_orbit_coupling_eV": 1.56, "spin_orbit_coupling_included": true, "bare_ionisation_energy_eV": 6.52, "bare_electron_affinity_eV": 4.25}, "film": {"formula": "TiC", "space_group": "Fm-3m", "lattice_lengths_A": [4.326, 4.326, 4.326], "face": "(100)", "cells_in_the_ending": 1, "outer_planes_before_relaxing": "TiC, TiC at 2.2 Å", "on_the_relaxed_bare_face": "each element's outermost atom lies at a depth of 0.0 Å for C and 0.1 Å for Ti", "note": "The lattice lengths are the unstrained crystal's, and the bare levels the strained film's.", "bare_work_function_eV": 4.58}, "fit": "9 cells of TiC(100) on 2 of AgGaS₂(110), with [013] along [1-11], in 83.6 Å² and 196 atoms; the film is strained by +4.0% and −4.5% in the plane and +0.2% along its normal", "values": {"electron_barrier_eV": 1.44, "hole_barrier_eV": 0.83, "work_of_separation_J_per_m2": 0.68, "shortest_distance_across_A": 2.13, "interface_dipole_eV": -1.11}, "standard_errors": {}, "definitions": {"electron_barrier_eV": "The substrate's conduction edge less the Fermi level.", "hole_barrier_eV": "The Fermi level less the substrate's valence edge.", "work_of_separation_J_per_m2": "The energy to part the interface into two relaxed slabs, with the film still strained.", "shortest_distance_across_A": "The shortest distance between an atom of the substrate and one of the film.", "interface_dipole_eV": "How far joining raises the film's levels against the substrate's, from where a common vacuum level puts them."}, "search": ["the learned potential PET-MAD, with D3's dispersion, relaxed 32 placings, and has a work of separation of 0.87 J/m² for this one", "AgGaS₂ ends, before relaxing and in one cell of its face, in AgGaS, S at 0.3 Å, AgGaS at 2.1 Å, S at 2.3 Å", "TiC ends, before relaxing and in one cell of its face, in TiC, TiC at 2.2 Å"], "other_endings": [], "bonding": "shortest distance across 2.13 Å (C–Ga, the film's atom first); contacts within 1.17 times their covalent radii and 0.7 Å of both atoms' shortest: C–Ga 2.4 per nm² at 2.13–2.24 Å, C–Ag 2.4 per nm² at 2.19–2.25 Å, Ti–S 3.6 per nm² at 2.49–2.73 Å, Ti–Ga 1.2 per nm² at 2.92 Å, Ti–Ag 1.2 per nm² at 2.94 Å", "structure": {"cell_A": [[6.56, 0.0, 0.0], [-3.094, 12.75, 0.0], [0.0, 0.0, 48.0]], "symbols": "S Ag Ga S S Ag Ga S S Ag Ga S S Ag Ga S S Ag Ga S S Ag Ga S S Ag Ga S S Ag Ga S S Ag Ga S S Ag Ga S S Ag Ga S S Ag Ga S S Ag Ga S S Ag Ga S S Ag Ga S S Ag Ga S S Ag Ga S S Ag Ga S S Ag Ga S S Ag Ga S S Ag Ga S S Ag Ga S Ti C Ti C Ti C Ti C Ti C Ti C Ti C Ti C Ti C Ti C Ti C Ti C Ti C Ti C Ti C Ti C Ti C Ti C Ti C Ti C Ti C Ti C Ti C Ti C Ti C Ti C Ti C Ti C Ti C Ti C Ti C Ti C Ti C Ti C Ti C Ti C Ti C Ti C Ti C Ti C Ti C Ti C Ti C Ti C Ti C Ti C Ti C Ti C Ti C Ti C Ti C Ti C Ti C Ti C", "substrate_atoms": 88, "positions_from_the_learned_potential_A": [[2.85, 5.71, 7.0], [2.27, 3.53, 7.97], [6.1, 0.16, 8.02], [0.04, 2.32, 7.65], [-0.56, 5.52, 9.41], [0.41, 12.63, 9.3], [5.77, 3.25, 9.54], [3.64, 2.44, 9.76], [0.32, 2.53, 11.42], [6.54, 0.02, 11.6], [2.5, 3.18, 11.58], [2.63, 5.46, 11.7], [3.42, 2.27, 13.45], [-0.77, 3.19, 13.61], [3.28, -0.0, 13.61], [-0.44, 5.7, 13.76], [2.84, 5.7, 15.48], [2.51, 3.19, 15.63], [0.0, 0.0, 15.63], [0.14, 2.27, 15.79], [-0.63, 5.46, 17.51], [3.28, 0.0, 17.66], [-0.77, 3.19, 17.66], [3.61, 2.51, 17.81], [0.33, 2.51, 19.53], [0.0, 0.0, 19.69], [2.51, 3.19, 19.69], [2.65, 5.46, 19.84], [3.42, 2.27, 21.56], [-0.77, 3.19, 21.72], [3.28, -0.0, 21.72], [-0.44, 5.7, 21.87], [2.92, 5.56, 23.51], [2.78, 2.98, 24.01], [0.0, 0.05, 23.72], [0.32, 2.29, 23.76], [-0.41, 5.5, 25.53], [3.23, 0.13, 25.58], [-0.47, 3.21, 25.67], [3.97, 2.5, 26.16], [0.74, 2.68, 27.49], [-1.44, 12.62, 27.98], [2.85, 3.59, 27.92], [3.15, 5.78, 27.63], [1.3, 12.08, 7.0], [0.72, 9.91, 7.97], [4.55, 6.54, 8.02], [-1.5, 8.69, 7.65], [-2.11, 11.9, 9.41], [1.96, 6.26, 9.3], [4.22, 9.62, 9.54], [2.09, 8.81, 9.76], [-1.23, 8.91, 11.42], [4.99, 6.39, 11.6], [0.95, 9.56, 11.58], [1.08, 11.84, 11.7], [1.88, 8.64, 13.45], [-2.32, 9.56, 13.61], [1.73, 6.38, 13.61], [-1.99, 12.07, 13.76], [1.29, 12.07, 15.48], [0.96, 9.56, 15.63], [-1.55, 6.38, 15.63], [-1.4, 8.64, 15.79], [-2.18, 11.83, 17.51], [1.73, 6.38, 17.66], [4.24, 9.56, 17.66], [2.07, 8.89, 17.81], [-1.21, 8.89, 19.53], [-1.55, 6.38, 19.69], [0.96, 9.56, 19.69], [1.1, 11.83, 19.84], [1.88, 8.64, 21.56], [-2.32, 9.56, 21.72], [1.73, 6.38, 21.72], [-1.99, 12.07, 21.87], [1.32, 12.04, 23.54], [0.87, 9.49, 23.78], [-1.55, 6.41, 23.76], [-1.54, 8.68, 23.95], [-2.28, 11.92, 25.63], [1.89, 6.5, 25.57], [4.01, 9.66, 25.79], [1.87, 8.91, 26.05], [-1.5, 9.07, 27.67], [-0.9, 5.43, 28.01], [0.65, 9.7, 27.91], [1.2, 11.87, 27.71], [3.07, 3.71, 40.9], [5.07, 3.0, 41.0], [5.07, 3.0, 38.81], [3.07, 3.71, 38.83], [3.07, 3.71, 36.66], [5.07, 3.0, 36.67], [5.06, 3.01, 34.51], [3.07, 3.71, 34.49], [3.07, 3.73, 32.36], [5.05, 3.02, 32.34], [5.09, 2.93, 30.27], [3.05, 3.64, 30.0], [1.66, 6.54, 40.9], [3.65, 5.84, 41.0], [3.65, 5.84, 38.81], [1.66, 6.54, 38.83], [1.66, 6.54, 36.66], [3.65, 5.84, 36.67], [3.65, 5.84, 34.51], [1.66, 6.54, 34.5], [1.66, 6.54, 32.37], [3.64, 5.82, 32.32], [3.62, 5.92, 30.11], [1.63, 6.57, 30.24], [0.24, 9.38, 40.9], [2.23, 8.67, 41.0], [2.23, 8.67, 38.81], [0.24, 9.38, 38.83], [0.24, 9.38, 36.66], [2.24, 8.67, 36.67], [2.24, 8.67, 34.51], [0.24, 9.38, 34.49], [0.24, 9.41, 32.35], [2.23, 8.67, 32.35], [2.26, 8.65, 30.3], [0.3, 9.38, 30.01], [-1.18, 12.21, 40.9], [0.82, 11.5, 41.0], [0.82, 11.5, 38.81], [-1.18, 12.21, 38.83], [-1.18, 12.21, 36.66], [0.82, 11.5, 36.67], [0.82, 11.5, 34.51], [-1.17, 12.21, 34.5], [-1.17, 12.18, 32.35], [0.82, 11.5, 32.33], [0.85, 11.55, 30.13], [-1.2, 12.23, 30.14], [0.5, 2.29, 40.9], [2.5, 1.59, 41.0], [2.5, 1.59, 38.81], [0.5, 2.29, 38.83], [0.5, 2.29, 36.66], [2.5, 1.59, 36.67], [2.5, 1.58, 34.52], [0.5, 2.3, 34.51], [0.5, 2.29, 32.4], [2.5, 1.58, 32.36], [2.48, 1.58, 30.31], [0.49, 2.27, 30.3], [-0.92, 5.13, 40.9], [1.08, 4.42, 41.0], [1.08, 4.42, 38.81], [-0.92, 5.13, 38.83], [-0.91, 5.13, 36.66], [1.08, 4.42, 36.67], [1.08, 4.43, 34.51], [-0.91, 5.13, 34.49], [-0.94, 5.14, 32.34], [1.08, 4.42, 32.32], [1.05, 4.42, 30.25], [-0.9, 5.14, 30.15], [4.23, 7.96, 40.9], [-0.34, 7.25, 41.0], [-0.34, 7.25, 38.81], [4.23, 7.96, 38.83], [4.23, 7.96, 36.66], [-0.34, 7.25, 36.67], [-0.34, 7.26, 34.51], [4.23, 7.96, 34.5], [4.24, 7.96, 32.37], [-0.34, 7.27, 32.33], [-0.32, 7.27, 30.28], [4.21, 7.93, 30.23], [2.81, 10.79, 40.9], [-1.75, 10.09, 41.0], [-1.75, 10.09, 38.81], [2.81, 10.79, 38.83], [2.81, 10.79, 36.66], [-1.75, 10.09, 36.67], [-1.75, 10.09, 34.51], [2.82, 10.79, 34.51], [2.81, 10.79, 32.35], [-1.73, 10.08, 32.31], [-1.79, 10.08, 30.14], [2.84, 10.77, 30.21], [4.49, 0.88, 40.9], [6.48, 0.17, 41.0], [6.48, 0.17, 38.81], [4.49, 0.88, 38.83], [4.49, 0.88, 36.66], [6.49, 0.17, 36.67], [6.48, 0.16, 34.52], [4.49, 0.88, 34.51], [4.48, 0.86, 32.38], [6.48, 0.16, 32.36], [6.47, 0.2, 30.31], [4.5, 0.91, 30.24]], "relaxed_positions_A": [[2.85, 5.71, 7.0], [2.27, 3.53, 7.97], [6.1, 0.16, 8.02], [0.04, 2.32, 7.65], [-0.56, 5.52, 9.41], [0.41, 12.63, 9.3], [5.77, 3.25, 9.54], [3.64, 2.44, 9.76], [0.32, 2.53, 11.42], [6.54, 0.02, 11.6], [2.5, 3.18, 11.58], [2.63, 5.46, 11.7], [3.42, 2.27, 13.45], [-0.77, 3.19, 13.61], [3.28, 0.0, 13.61], [-0.44, 5.7, 13.76], [2.84, 5.7, 15.48], [2.51, 3.19, 15.63], [0.0, 0.0, 15.63], [0.14, 2.27, 15.79], [-0.63, 5.46, 17.51], [3.28, 0.0, 17.66], [-0.77, 3.19, 17.66], [3.61, 2.51, 17.81], [0.33, 2.51, 19.53], [0.0, 0.0, 19.69], [2.51, 3.19, 19.69], [2.65, 5.46, 19.84], [3.42, 2.27, 21.56], [-0.77, 3.19, 21.72], [3.28, 0.0, 21.72], [-0.44, 5.7, 21.87], [2.92, 5.55, 23.5], [2.82, 2.97, 24.02], [0.01, 0.05, 23.72], [0.34, 2.29, 23.77], [-0.43, 5.5, 25.53], [3.2, 0.15, 25.55], [-0.45, 3.22, 25.66], [4.0, 2.5, 26.2], [0.76, 2.72, 27.52], [-1.43, 12.72, 27.96], [2.85, 3.65, 27.89], [3.15, 5.83, 27.62], [1.3, 12.08, 7.0], [0.72, 9.91, 7.97], [4.55, 6.54, 8.02], [-1.5, 8.69, 7.65], [-2.11, 11.9, 9.41], [1.96, 6.26, 9.3], [4.22, 9.62, 9.54], [2.09, 8.81, 9.76], [-1.23, 8.91, 11.42], [4.99, 6.39, 11.6], [0.95, 9.56, 11.58], [1.08, 11.84, 11.7], [1.88, 8.64, 13.45], [-2.32, 9.56, 13.61], [1.73, 6.38, 13.61], [-1.99, 12.07, 13.76], [1.29, 12.07, 15.48], [0.96, 9.56, 15.63], [-1.55, 6.38, 15.63], [-1.4, 8.64, 15.79], [-2.18, 11.83, 17.51], [1.73, 6.38, 17.66], [4.24, 9.56, 17.66], [2.07, 8.89, 17.81], [-1.21, 8.89, 19.53], [-1.55, 6.38, 19.69], [0.96, 9.56, 19.69], [1.1, 11.83, 19.84], [1.88, 8.64, 21.56], [-2.32, 9.56, 21.72], [1.73, 6.38, 21.72], [-1.99, 12.07, 21.87], [1.32, 12.05, 23.55], [0.88, 9.5, 23.78], [-1.55, 6.42, 23.74], [-1.53, 8.68, 23.94], [-2.29, 11.92, 25.65], [1.88, 6.48, 25.56], [4.02, 9.64, 25.78], [1.88, 8.91, 26.06], [-1.47, 9.03, 27.65], [-0.89, 5.45, 27.99], [0.64, 9.76, 27.85], [1.2, 11.9, 27.7], [3.07, 3.7, 40.92], [5.06, 3.0, 41.02], [5.06, 3.0, 38.83], [3.07, 3.7, 38.85], [3.07, 3.7, 36.68], [5.06, 3.0, 36.69], [5.06, 3.0, 34.53], [3.06, 3.7, 34.51], [3.07, 3.72, 32.38], [5.05, 3.01, 32.35], [5.07, 2.93, 30.28], [3.05, 3.63, 30.01], [1.65, 6.54, 40.92], [3.64, 5.83, 41.02], [3.64, 5.83, 38.83], [1.65, 6.54, 38.85], [1.65, 6.54, 36.68], [3.65, 5.83, 36.69], [3.65, 5.83, 34.52], [1.65, 6.54, 34.52], [1.66, 6.52, 32.37], [3.64, 5.81, 32.34], [3.61, 5.89, 30.12], [1.61, 6.57, 30.23], [0.23, 9.37, 40.92], [2.23, 8.66, 41.02], [2.23, 8.66, 38.83], [0.23, 9.37, 38.85], [0.23, 9.37, 36.68], [2.23, 8.66, 36.69], [2.23, 8.66, 34.52], [0.24, 9.37, 34.5], [0.23, 9.4, 32.37], [2.23, 8.67, 32.35], [2.25, 8.65, 30.3], [0.29, 9.38, 30.03], [-1.18, 12.2, 40.92], [0.81, 11.5, 41.02], [0.81, 11.5, 38.83], [-1.18, 12.2, 38.85], [-1.18, 12.2, 36.68], [0.81, 11.5, 36.69], [0.81, 11.49, 34.53], [-1.18, 12.2, 34.51], [-1.18, 12.18, 32.37], [0.81, 11.49, 32.34], [0.83, 11.55, 30.14], [-1.21, 12.23, 30.15], [0.49, 2.29, 40.92], [2.49, 1.58, 41.02], [2.49, 1.58, 38.83], [0.49, 2.29, 38.85], [0.49, 2.29, 36.68], [2.49, 1.58, 36.69], [2.49, 1.58, 34.54], [0.49, 2.29, 34.53], [0.49, 2.29, 32.41], [2.49, 1.58, 32.37], [2.48, 1.57, 30.32], [0.47, 2.25, 30.3], [-0.92, 5.12, 40.92], [1.07, 4.41, 41.02], [1.07, 4.41, 38.83], [-0.92, 5.12, 38.85], [-0.92, 5.12, 36.68], [1.07, 4.41, 36.69], [1.07, 4.42, 34.53], [-0.92, 5.13, 34.51], [-0.94, 5.13, 32.36], [1.08, 4.41, 32.33], [1.04, 4.4, 30.26], [-0.91, 5.13, 30.15], [4.22, 7.95, 40.92], [-0.34, 7.25, 41.02], [-0.34, 7.25, 38.83], [4.22, 7.95, 38.85], [4.22, 7.95, 36.68], [-0.34, 7.25, 36.69], [-0.34, 7.25, 34.52], [4.22, 7.95, 34.52], [4.23, 7.95, 32.37], [-0.35, 7.26, 32.34], [-0.33, 7.25, 30.28], [4.2, 7.93, 30.23], [2.8, 10.79, 40.92], [-1.76, 10.08, 41.02], [-1.76, 10.08, 38.83], [2.8, 10.79, 38.85], [2.81, 10.79, 36.68], [-1.76, 10.08, 36.69], [-1.76, 10.08, 34.52], [2.81, 10.78, 34.52], [2.8, 10.79, 32.37], [-1.74, 10.08, 32.33], [-1.79, 10.07, 30.16], [2.84, 10.77, 30.21], [4.48, 0.87, 40.92], [6.48, 0.16, 41.02], [6.48, 0.16, 38.83], [4.48, 0.87, 38.85], [4.48, 0.87, 36.68], [6.48, 0.16, 36.69], [6.48, 0.15, 34.53], [4.48, 0.87, 34.53], [4.47, 0.86, 32.4], [6.48, 0.15, 32.37], [6.46, 0.18, 30.31], [4.49, 0.91, 30.25]], "largest_force_eV_per_A": 0.021}, "notes_on_the_results": {"known_limit": "Against measurements of liquid metals on crystals with a gap, this method's works of separation did worse than predicting no change. They are those of ideal, clean faces, and can be many times the measured ones, above all on diamond, SiC and nitrides. Our DFT code often warns that a k-mesh, which is shifted off Γ, lacks the crystal's symmetry. For 107 bulk crystals with that warning, the HSE06 gaps were within 0.1 eV of VASP's. Its effect on the slabs is untested. ", "warnings": ["The joined cell has rearranged, moving an atom of Ag in AgGaS₂ by 1.7 Å, and another search could end elsewhere."]}, "run_times": ["structure search with the learned potential PET-MAD and D3 (196 atoms): 285 s on 16 vCPUs (AMD EPYC).", "r²SCAN+rVV10 potentials and edges of a bulk crystal in our DFT code (8 atoms): 6 s on 16 vCPUs (AMD EPYC).", "HSE06 band edges of a bulk crystal in our DFT code (8 atoms): 11 s on 16 vCPUs (AMD EPYC).", "r²SCAN+rVV10 relaxation of a slab in our DFT code, 3 runs (88 to 196 atoms): 124 to 1,045 s each on 16 vCPUs (AMD EPYC).", "r²SCAN+rVV10 single point of a slab in our DFT code (196 atoms): 478 s on 60 vCPUs (AMD EPYC).", "r²SCAN+rVV10 single point of a slab in our DFT code, 2 runs (88 to 108 atoms): 227 to 229 s each on 16 vCPUs (Intel Xeon)."]}